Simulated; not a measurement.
{"material": "Pbam Ru₅Si₃(100) on P-6c2 BaTiSi₃O₉(11-20)", "family": "metals on semiconductors and insulators", "design": {"substrate": "BaTiSi3O9", "film": "Ru5Si3", "fit": 1}, "method": "One abrupt interface between two stoichiometric slabs in vacuum, at 0 K, with the film strained to the substrate. Indices are on the axes of each space group's standard setting. Each crystal was relaxed beforehand in r²SCAN+rVV10 in VASP. The learned potential PET-MAD ranked its faces and endings, and with D3 chose the arrangement, and but for magnetic metals and some other magnets set the film's thinning and inner displacements and each slab's far face, which DFT holds as they are. r²SCAN+rVV10 in our DFT code (PAW, 480 eV, dipole correction) relaxed up to 6 Å on each side of the interface, and the same atoms of each slab alone, for up to three pairs of endings. The values are those of the pair with the highest work of separation less the cost of its two cuts, which is the potential's less what the bare slabs gain in DFT. Band edges are those of the unstrained bulk crystals in HSE06, plus any spin–orbit shift from r²SCAN in VASP, lined up by the atoms' potentials in each slab's middle, and followed to the interface along any field there.", "check_against_measurements": {"summary": "The barriers were compared with published measurements on 249 pairs, whatever face was measured and with a pair's two barriers related by its measured gap, and were 0.45 eV off for electrons and 0.53 for holes (root mean square), with the largest misses on wide gaps. Their differences between two substrates under one metal beat predicting none, though for electrons only narrowly without the gaps of over 5 eV, but those between two metals on one substrate didn't: they were 0.44 eV off against 0.38, though 70% of those measured at 0.2 eV or more had the right sign. The works were compared with those of 62 pairs, mostly from liquid drops on ceramics or glass and then raised by 28% (the median by which the solid metals' calculated surface energies exceed their liquids' measured surface tensions), and were 0.76 J/m² too high on average, most of all on nitrides, SiC and diamond, and their differences were worse than predicting none (1.04 against 0.54 J/m²). The dipole is unchecked. Where two metals' barriers were calculated to differ by 0.65 eV or more, the measured difference was typically a third of that, so a ranking of metals is the calculation's, and may not hold in real contacts. The 25 electron barriers that were calculated at 0.6 eV or less, with 1.5 eV or more for holes, were 0.5 eV too low on average. About a fifth of the library was added after this comparison: most of its magnets, ordered alloys and semimetals, every crystal of over 24 atoms, and those with Pr, Nd or a noble gas. Eleven electron barriers with those metals, seven of them Cr's, were then 0.77 eV off, or 0.43 without Cr on BN, which was 2.2 eV too low. Three more were stopped unfinished.", "properties": {"electron barrier": {"bar": "missed, with an error in a change of substrate of 0.63 eV, against a bar of 0.40 and 1.31 for predicting no change", "least_change_taken_as_resolved": "0.65 eV"}, "hole barrier": {"bar": "missed, with an error in a change of substrate of 0.80 eV, against a bar of 0.40 and 1.71 for predicting no change", "least_change_taken_as_resolved": "0.8 eV"}}, "failed": {"a barrier's change between two metals on one substrate": "an error of 0.44 eV, against a bar of 0.40 and 0.38 for predicting no change", "work of separation": "an error in a change of 1.04 J/m², against a bar of 0.45 and 0.54 for predicting no change"}}, "known_limit": "Against measurements of liquid metals on crystals with a gap, this method's works of separation did worse than predicting no change. They are those of ideal, clean faces, and can be many times the measured ones, above all on diamond, SiC and nitrides.", "warnings": ["Only those faces of BaTiSi₃O₉ that have small cells were tried, so it may have one of lower energy.", "Nothing tests how far the two crystals would react in time, or whether this interface could be grown. Other faces, endings or oxygen contents can give very different values."], "caution": "Some of these results are doubtful; see the notes after them.", "substrate": {"formula": "BaTiSi3O9", "space_group": "P-6c2", "lattice_lengths_A": [6.63, 6.63, 9.784], "face": "(11-20)", "cells_in_the_ending": 1, "outer_planes_before_relaxing": "O, SiO₃ at 0.6 Å, Si at 1.1 Å, O₄ at 1.5 Å (the cut goes through a plane of SiO₅, and leaves it partly filled, with O)", "on_the_relaxed_bare_face": "each element's outermost atom lies at a depth of 0.0 Å for O, 0.5 Å for Si, 1.6 Å for Ba and 2.1 Å for Ti", "hse06_gap_eV": 5.07, "r2scan_rvv10_gap_without_spin_orbit_coupling_eV": 3.72, "spin_orbit_coupling_included": true, "bare_ionisation_energy_eV": 9.24, "bare_electron_affinity_eV": 4.18}, "film": {"formula": "Ru5Si3", "space_group": "Pbam", "lattice_lengths_A": [5.232, 9.775, 4.016], "face": "(100)", "cells_in_the_ending": 1, "outer_planes_before_relaxing": "Ru₂Si, RuSi at 0.9 Å, Ru₂Si at 1.7 Å, Ru₂Si at 2.7 Å", "on_the_relaxed_bare_face": "each element's outermost atom lies at a depth of 0.0 Å for Ru and 0.3 Å for Si", "note": "The lattice lengths are the unstrained crystal's, and the bare levels the strained film's.", "bare_work_function_eV": 4.45}, "fit": "3 cells of Ru₅Si₃(100) on 1 of BaTiSi₃O₉(11-20), with [010] along [0001], in 112.4 Å² and 288 atoms; the film is strained by +0.1% and −4.7% in the plane and +3.5% along its normal", "values": {"electron_barrier_eV": 1.14, "hole_barrier_eV": 3.93, "work_of_separation_J_per_m2": 1.57, "shortest_distance_across_A": 1.74, "interface_dipole_eV": -0.87}, "standard_errors": {}, "definitions": {"electron_barrier_eV": "The substrate's conduction edge less the Fermi level.", "hole_barrier_eV": "The Fermi level less the substrate's valence edge.", "work_of_separation_J_per_m2": "The energy to part the interface into two relaxed slabs, with the film still strained.", "shortest_distance_across_A": "The shortest distance between an atom of the substrate and one of the film.", "interface_dipole_eV": "How far joining raises the film's levels against the substrate's, from where a common vacuum level puts them."}, "search": ["the learned potential PET-MAD, with D3's dispersion, relaxed 48 placings of 3 pairs of endings, and has a work of separation of 1.68 J/m² for this one", "BaTiSi₃O₉ ends, before relaxing and in one cell of its face, in O, SiO₃ at 0.6 Å, Si at 1.1 Å, O₄ at 1.5 Å (the cut goes through a plane of SiO₅, and leaves it partly filled, with O)", "Ru₅Si₃ ends, before relaxing and in one cell of its face, in Ru₂Si, RuSi at 0.9 Å, Ru₂Si at 1.7 Å, Ru₂Si at 2.7 Å"], "other_endings": ["in the same DFT with Ru₅Si₃ ending in RuSi, Ru₂Si at 0.8 Å, Ru₂Si at 1.8 Å, RuSi at 2.6 Å, which ranks 0.18 J/m² behind: electron barrier 0.96 eV, hole barrier 4.11 eV, dipole −0.41 eV and work of separation 1.46 J/m², with a bare work function of 4.73 eV for Ru₅Si₃ and Si–O nearest across (its joined cell's furthest atom, of O, moved 1.43 Å; less sure, for states deep in a bare slab's gap, a rearranged joined cell and a rearranged bare slab)", "in the same DFT with Ru₅Si₃ ending in Ru₂Si, Ru₂Si at 1.1 Å, RuSi at 1.9 Å, Ru₂Si at 2.7 Å, which ranks 0.18 J/m² behind: electron barrier 0.95 eV, hole barrier 4.11 eV, dipole −0.51 eV and work of separation 1.44 J/m², with a bare work function of 4.62 eV for Ru₅Si₃ and Si–O nearest across (its joined cell's furthest atom, of Ru, moved 1.73 Å; less sure, for states deep in a bare slab's gap, a rearranged joined cell and a rearranged bare slab)"], "bonding": "shortest distance across 1.74 Å (Si–O, the film's atom first); contacts within 1.17 times their covalent radii and 0.7 Å of both atoms' shortest: Si–O 0.9 per nm² at 1.74 Å, Ru–O 7.1 per nm² at 2.09–2.38 Å, Ru–Si 2.7 per nm² at 2.39–2.79 Å, Ru–Ti 0.9 per nm² at 2.74 Å, Ru–Ba 0.9 per nm² at 4.02 Å", "structure": {"cell_A": [[9.784, 0.0, 0.0], [0.0, 11.484, 0.0], [0.0, 0.0, 48.0]], "symbols": "O O O Si O Si O O O O Si O Ba Ba Ti Ti O Si O O O O O Si O O O Si Si O O O Si O O O O O Si O Ba Ba Ti Ti O Si O O O O O Si O O O Si Si O O O Si O O O O O Si O Ba Ba Ti Ti O Si O O O O O Si O O O Si Si O O O Si O O O O O Si O Ba Ba Ti Ti O Si O O O O O Si O O O Si Si O O O Si O O O O O Si O Ba Ba Ti Ti O Si O O O O O Si O O O Si Si O O O Si O O O O O Si O Ba Ba Ti Ti O Si O O O O Si O Si O O O Ru Ru Si Ru Si Si Ru Ru Ru Ru Si Ru Si Si Ru Ru Ru Ru Si Ru Si Si Ru Ru Ru Ru Si Ru Si Si Ru Ru Ru Ru Si Ru Si Si Ru Ru Ru Ru Si Ru Si Si Ru Ru Ru Ru Si Ru Si Si Ru Ru Ru Ru Si Ru Si Si Ru Ru Ru Ru Si Ru Si Si Ru Ru Ru Ru Si Ru Si Si Ru Ru Ru Ru Si Ru Si Si Ru Ru Ru Ru Si Ru Si Si Ru Ru Ru Ru Si Ru Si Si Ru Ru Ru Ru Si Ru Si Si Ru Ru Ru Ru Si Ru Si Si Ru Ru", "substrate_atoms": 168, "positions_from_the_learned_potential_A": [[2.42, 4.18, 6.61], [1.1, 7.5, 7.89], [3.82, 7.52, 7.93], [2.44, 3.46, 7.96], [2.45, 9.84, 8.09], [2.45, 8.19, 8.34], [1.12, 0.6, 8.79], [3.76, 0.61, 8.78], [3.79, 3.26, 8.83], [1.11, 3.25, 8.84], [2.45, 11.14, 9.01], [7.34, 6.98, 9.19], [9.76, 5.99, 9.35], [4.93, 5.97, 9.38], [0.19, 1.86, 9.75], [4.69, 1.87, 9.74], [2.43, 8.07, 10.05], [7.32, 11.1, 10.16], [6.05, 3.13, 10.21], [8.64, 3.15, 10.22], [8.68, 0.39, 10.28], [5.97, 0.37, 10.31], [2.45, 10.68, 10.61], [7.34, 7.9, 10.47], [7.34, 9.55, 10.09], [1.11, 1.81, 11.3], [3.77, 1.83, 11.29], [7.34, 3.36, 11.16], [2.44, 9.14, 11.23], [8.7, 7.67, 11.32], [5.99, 7.66, 11.33], [2.43, 4.14, 11.45], [2.44, 2.58, 11.82], [7.33, 4.86, 11.84], [1.1, 6.29, 12.04], [3.8, 6.27, 12.03], [3.77, 9.07, 12.17], [1.12, 9.08, 12.17], [2.45, 5.51, 12.4], [7.34, 2.32, 12.44], [0.09, 11.33, 13.08], [4.79, 11.33, 13.06], [0.01, 7.64, 12.86], [4.89, 7.64, 12.86], [2.45, 2.31, 13.41], [7.34, 5.48, 13.38], [6.0, 9.08, 13.65], [8.68, 9.08, 13.65], [8.68, 6.3, 13.76], [6.0, 6.3, 13.76], [2.45, 4.95, 13.95], [7.34, 2.57, 14.09], [7.34, 4.18, 14.39], [1.1, 7.59, 14.51], [3.79, 7.59, 14.51], [7.34, 9.17, 14.53], [2.45, 3.43, 14.59], [8.68, 1.85, 14.62], [6.0, 1.85, 14.62], [2.45, 9.92, 14.73], [2.45, 8.31, 15.03], [7.34, 10.69, 15.17], [1.1, 0.56, 15.36], [3.79, 0.56, 15.36], [3.79, 3.33, 15.47], [1.1, 3.33, 15.47], [2.45, 11.23, 15.72], [7.34, 8.1, 15.77], [0.0, 5.74, 16.22], [4.89, 5.74, 16.22], [0.0, 1.91, 16.22], [4.89, 1.91, 16.22], [2.45, 8.1, 16.66], [7.34, 11.23, 16.72], [6.0, 3.33, 16.96], [8.68, 3.33, 16.96], [8.68, 0.56, 17.07], [6.0, 0.56, 17.07], [2.45, 10.69, 17.26], [7.34, 8.31, 17.41], [7.34, 9.92, 17.71], [1.1, 1.85, 17.82], [3.79, 1.85, 17.82], [7.34, 3.43, 17.84], [2.45, 9.17, 17.91], [8.68, 7.59, 17.93], [6.0, 7.59, 17.93], [2.45, 4.18, 18.04], [2.45, 2.57, 18.34], [7.34, 4.95, 18.49], [1.1, 6.3, 18.68], [3.79, 6.3, 18.68], [3.79, 9.08, 18.79], [1.1, 9.08, 18.79], [2.45, 5.49, 19.03], [7.34, 2.36, 19.09], [0.0, 0.0, 19.53], [4.89, 0.0, 19.53], [0.0, 7.66, 19.53], [4.89, 7.66, 19.53], [2.45, 2.36, 19.98], [7.34, 5.49, 20.03], [6.0, 9.08, 20.28], [8.68, 9.08, 20.28], [8.68, 6.3, 20.39], [6.0, 6.3, 20.39], [2.45, 4.95, 20.58], [7.34, 2.57, 20.72], [7.34, 4.18, 21.02], [1.1, 7.59, 21.14], [3.79, 7.59, 21.14], [7.34, 9.17, 21.16], [2.45, 3.43, 21.22], [8.68, 1.85, 21.25], [6.0, 1.85, 21.25], [2.45, 9.92, 21.36], [2.45, 8.31, 21.66], [7.34, 10.69, 21.8], [1.1, 0.56, 21.99], [3.79, 0.56, 21.99], [3.79, 3.33, 22.1], [1.1, 3.33, 22.1], [2.44, 11.23, 22.35], [7.44, 8.1, 22.39], [0.02, 5.7, 22.74], [4.81, 5.71, 22.74], [0.01, 1.93, 22.84], [4.88, 1.92, 22.83], [2.44, 8.07, 23.31], [7.35, 11.25, 23.33], [5.98, 3.4, 23.47], [8.66, 3.34, 23.59], [8.68, 0.58, 23.71], [5.99, 0.52, 23.7], [2.42, 10.64, 23.91], [7.4, 8.32, 24.0], [7.44, 9.91, 24.33], [1.12, 1.94, 24.43], [3.81, 1.9, 24.43], [7.28, 3.45, 24.39], [2.43, 9.11, 24.56], [8.64, 7.51, 24.63], [5.98, 7.64, 24.4], [2.55, 3.97, 25.52], [2.47, 2.37, 25.22], [7.33, 4.94, 25.11], [1.23, 6.21, 25.47], [3.86, 6.27, 25.48], [3.74, 9.02, 25.5], [1.11, 8.98, 25.5], [2.56, 5.49, 26.19], [7.08, 2.34, 25.57], [0.08, 11.44, 26.0], [4.78, 11.42, 26.05], [0.04, 7.47, 26.09], [5.05, 7.66, 25.96], [2.45, 1.41, 26.54], [7.32, 5.46, 26.65], [6.09, 9.08, 26.8], [8.74, 8.71, 27.19], [8.76, 6.06, 27.06], [6.13, 6.48, 26.95], [7.12, 2.51, 27.17], [6.94, 4.1, 27.53], [7.31, 9.17, 27.93], [8.59, 1.98, 27.57], [5.79, 1.78, 27.76], [7.61, 10.81, 28.09], [0.57, 5.76, 41.39], [3.84, 3.85, 41.24], [8.04, 5.76, 40.91], [6.53, 3.85, 40.31], [1.6, 3.85, 40.5], [4.96, 5.76, 40.28], [9.17, 3.85, 39.65], [2.67, 5.76, 39.56], [7.64, 5.76, 38.58], [4.29, 3.85, 38.65], [0.28, 5.76, 38.46], [1.63, 3.85, 37.78], [6.48, 3.85, 37.81], [3.07, 5.76, 37.18], [8.74, 3.85, 36.97], [5.48, 5.76, 36.88], [0.59, 5.76, 36.02], [3.85, 3.86, 35.95], [7.94, 5.76, 35.73], [6.53, 3.84, 35.11], [1.64, 3.84, 35.11], [5.11, 5.74, 34.49], [9.22, 3.82, 34.28], [2.72, 5.77, 34.25], [7.54, 5.73, 33.36], [4.3, 3.8, 33.21], [0.19, 5.75, 33.01], [1.6, 3.86, 32.65], [6.53, 3.85, 32.37], [3.01, 5.71, 31.87], [8.8, 3.86, 31.62], [5.34, 5.74, 31.6], [0.89, 5.44, 30.52], [3.61, 3.84, 30.36], [8.25, 5.66, 30.06], [6.52, 4.08, 29.81], [1.76, 3.94, 28.79], [4.83, 5.79, 29.27], [9.29, 3.36, 29.06], [2.66, 6.03, 28.49], [0.57, 9.59, 41.39], [3.84, 7.68, 41.24], [8.04, 9.59, 40.91], [6.53, 7.67, 40.31], [1.6, 7.68, 40.5], [4.96, 9.59, 40.28], [9.17, 7.68, 39.65], [2.67, 9.59, 39.56], [7.64, 9.59, 38.58], [4.29, 7.68, 38.65], [0.28, 9.59, 38.46], [1.63, 7.68, 37.78], [6.48, 7.68, 37.81], [3.07, 9.59, 37.18], [8.74, 7.67, 36.97], [5.48, 9.59, 36.88], [0.59, 9.58, 36.02], [3.85, 7.68, 35.95], [7.94, 9.59, 35.73], [6.53, 7.67, 35.11], [1.64, 7.67, 35.11], [5.11, 9.57, 34.49], [9.22, 7.65, 34.28], [2.69, 9.58, 34.16], [7.62, 9.56, 33.25], [4.33, 7.66, 33.25], [0.27, 9.57, 33.04], [1.64, 7.65, 32.38], [6.58, 7.62, 32.34], [2.94, 9.59, 31.7], [8.86, 7.43, 31.54], [5.38, 9.58, 31.65], [0.36, 9.59, 30.59], [3.85, 7.66, 30.55], [7.8, 9.52, 30.76], [6.59, 7.69, 29.8], [1.56, 7.66, 29.86], [4.88, 9.54, 29.35], [9.3, 7.35, 28.79], [2.61, 9.55, 28.87], [0.57, 1.94, 41.39], [3.84, 0.02, 41.24], [8.04, 1.94, 40.91], [6.53, 0.02, 40.31], [1.6, 0.02, 40.5], [4.96, 1.93, 40.28], [9.17, 0.02, 39.65], [2.67, 1.93, 39.56], [7.64, 1.93, 38.58], [4.29, 0.02, 38.65], [0.28, 1.93, 38.46], [1.63, 0.02, 37.78], [6.48, 0.02, 37.81], [3.07, 1.94, 37.18], [8.74, 0.02, 36.97], [5.48, 1.93, 36.88], [0.59, 1.93, 36.02], [3.85, 0.03, 35.95], [7.94, 1.93, 35.73], [6.53, 0.01, 35.11], [1.64, 0.01, 35.11], [5.11, 1.92, 34.49], [9.22, 11.48, 34.28], [2.68, 1.91, 34.25], [7.52, 1.95, 33.32], [4.31, 0.05, 33.22], [0.2, 1.9, 33.08], [1.64, 11.47, 32.4], [6.53, 0.04, 32.42], [3.1, 1.94, 31.88], [8.81, 0.17, 31.65], [5.45, 1.96, 31.38], [0.96, 2.17, 30.76], [3.85, 0.03, 30.49], [7.75, 2.01, 30.56], [6.56, 11.36, 29.88], [1.51, 11.48, 29.82], [4.74, 1.95, 29.12], [9.08, 0.59, 29.11], [2.47, 1.72, 28.56]], "relaxed_positions_A": [[2.42, 4.18, 6.61], [1.1, 7.5, 7.89], [3.82, 7.52, 7.93], [2.44, 3.46, 7.96], [2.45, 9.84, 8.09], [2.45, 8.19, 8.34], [1.12, 0.6, 8.79], [3.76, 0.61, 8.78], [3.79, 3.26, 8.83], [1.11, 3.25, 8.84], [2.45, 11.14, 9.01], [7.34, 6.98, 9.19], [9.76, 5.99, 9.35], [4.93, 5.97, 9.38], [0.19, 1.86, 9.75], [4.69, 1.87, 9.74], [2.43, 8.07, 10.05], [7.32, 11.1, 10.16], [6.05, 3.13, 10.21], [8.64, 3.15, 10.22], [8.68, 0.39, 10.28], [5.97, 0.37, 10.31], [2.45, 10.68, 10.61], [7.34, 7.9, 10.47], [7.34, 9.55, 10.09], [1.11, 1.81, 11.3], [3.77, 1.83, 11.29], [7.34, 3.36, 11.16], [2.44, 9.14, 11.23], [8.7, 7.67, 11.32], [5.99, 7.66, 11.33], [2.43, 4.14, 11.45], [2.44, 2.58, 11.82], [7.33, 4.86, 11.84], [1.1, 6.29, 12.04], [3.8, 6.27, 12.03], [3.77, 9.07, 12.17], [1.12, 9.08, 12.17], [2.45, 5.51, 12.4], [7.34, 2.32, 12.44], [0.09, 11.33, 13.08], [4.79, 11.33, 13.06], [0.01, 7.64, 12.86], [4.89, 7.64, 12.86], [2.45, 2.31, 13.41], [7.34, 5.48, 13.38], [6.0, 9.08, 13.65], [8.68, 9.08, 13.65], [8.68, 6.3, 13.76], [6.0, 6.3, 13.76], [2.45, 4.95, 13.95], [7.34, 2.57, 14.09], [7.34, 4.18, 14.39], [1.1, 7.59, 14.51], [3.79, 7.59, 14.51], [7.34, 9.17, 14.53], [2.45, 3.43, 14.59], [8.68, 1.85, 14.62], [6.0, 1.85, 14.62], [2.45, 9.92, 14.73], [2.45, 8.31, 15.03], [7.34, 10.69, 15.17], [1.1, 0.56, 15.36], [3.79, 0.56, 15.36], [3.79, 3.33, 15.47], [1.1, 3.33, 15.47], [2.45, 11.23, 15.72], [7.34, 8.1, 15.77], [0.0, 5.74, 16.22], [4.89, 5.74, 16.22], [0.0, 1.91, 16.22], [4.89, 1.91, 16.22], [2.45, 8.1, 16.66], [7.34, 11.23, 16.72], [6.0, 3.33, 16.96], [8.68, 3.33, 16.96], [8.68, 0.56, 17.07], [6.0, 0.56, 17.07], [2.45, 10.69, 17.26], [7.34, 8.31, 17.41], [7.34, 9.92, 17.71], [1.1, 1.85, 17.82], [3.79, 1.85, 17.82], [7.34, 3.43, 17.84], [2.45, 9.17, 17.91], [8.68, 7.59, 17.93], [6.0, 7.59, 17.93], [2.45, 4.18, 18.04], [2.45, 2.57, 18.34], [7.34, 4.95, 18.49], [1.1, 6.3, 18.68], [3.79, 6.3, 18.68], [3.79, 9.08, 18.79], [1.1, 9.08, 18.79], [2.45, 5.49, 19.03], [7.34, 2.36, 19.09], [0.0, 0.0, 19.53], [4.89, 0.0, 19.53], [0.0, 7.66, 19.53], [4.89, 7.66, 19.53], [2.45, 2.36, 19.98], [7.34, 5.49, 20.03], [6.0, 9.08, 20.28], [8.68, 9.08, 20.28], [8.68, 6.3, 20.39], [6.0, 6.3, 20.39], [2.45, 4.95, 20.58], [7.34, 2.57, 20.72], [7.34, 4.18, 21.02], [1.1, 7.59, 21.14], [3.79, 7.59, 21.14], [7.34, 9.17, 21.16], [2.45, 3.43, 21.22], [8.68, 1.85, 21.25], [6.0, 1.85, 21.25], [2.45, 9.92, 21.36], [2.45, 8.31, 21.66], [7.34, 10.69, 21.8], [1.1, 0.56, 21.99], [3.79, 0.56, 21.99], [3.79, 3.33, 22.1], [1.1, 3.33, 22.1], [2.44, 11.23, 22.36], [7.44, 8.09, 22.38], [-0.0, 5.7, 22.83], [4.8, 5.7, 22.82], [0.02, 1.92, 22.88], [4.88, 1.91, 22.86], [2.45, 8.09, 23.3], [7.36, 11.23, 23.34], [5.97, 3.4, 23.47], [8.65, 3.3, 23.61], [8.69, 0.56, 23.71], [6.0, 0.52, 23.69], [2.41, 10.65, 23.91], [7.4, 8.31, 24.0], [7.44, 9.9, 24.32], [1.13, 1.94, 24.43], [3.81, 1.89, 24.42], [7.27, 3.43, 24.41], [2.42, 9.12, 24.57], [8.64, 7.5, 24.61], [5.96, 7.65, 24.37], [2.58, 3.98, 25.47], [2.48, 2.38, 25.23], [7.33, 4.92, 25.1], [1.22, 6.18, 25.41], [3.84, 6.29, 25.4], [3.74, 9.05, 25.49], [1.1, 8.98, 25.48], [2.57, 5.5, 26.16], [7.02, 2.32, 25.59], [0.08, 11.44, 26.06], [4.8, 11.44, 26.08], [0.05, 7.45, 26.12], [5.04, 7.67, 25.96], [2.46, 1.42, 26.55], [7.32, 5.46, 26.64], [6.07, 9.09, 26.77], [8.72, 8.71, 27.14], [8.75, 6.07, 27.03], [6.11, 6.47, 26.88], [7.1, 2.51, 27.2], [6.96, 4.1, 27.53], [7.29, 9.16, 27.91], [8.58, 1.98, 27.58], [5.81, 1.78, 27.86], [7.6, 10.81, 28.07], [0.56, 5.8, 41.46], [3.84, 3.89, 41.32], [8.03, 5.8, 40.99], [6.52, 3.88, 40.39], [1.59, 3.89, 40.57], [4.95, 5.8, 40.36], [9.16, 3.89, 39.73], [2.66, 5.8, 39.64], [7.63, 5.8, 38.65], [4.28, 3.88, 38.73], [0.28, 5.8, 38.53], [1.63, 3.89, 37.86], [6.48, 3.88, 37.88], [3.06, 5.8, 37.26], [8.74, 3.88, 37.04], [5.47, 5.8, 36.95], [0.58, 5.79, 36.1], [3.84, 3.89, 36.03], [7.94, 5.8, 35.81], [6.52, 3.88, 35.19], [1.63, 3.88, 35.19], [5.11, 5.78, 34.57], [9.21, 3.86, 34.35], [2.71, 5.8, 34.32], [7.52, 5.77, 33.43], [4.3, 3.83, 33.27], [0.18, 5.8, 33.07], [1.58, 3.9, 32.7], [6.53, 3.89, 32.42], [3.03, 5.75, 31.97], [8.81, 3.94, 31.67], [5.33, 5.77, 31.65], [0.93, 5.51, 30.58], [3.57, 3.88, 30.4], [8.29, 5.73, 30.08], [6.57, 4.16, 29.87], [1.75, 3.97, 28.84], [4.81, 5.82, 29.32], [9.29, 3.38, 29.09], [2.67, 6.05, 28.49], [0.56, 9.63, 41.46], [3.84, 7.71, 41.32], [8.03, 9.63, 40.99], [6.52, 7.71, 40.39], [1.59, 7.72, 40.57], [4.95, 9.63, 40.36], [9.16, 7.71, 39.73], [2.66, 9.63, 39.64], [7.63, 9.63, 38.65], [4.28, 7.71, 38.73], [0.28, 9.63, 38.53], [1.63, 7.71, 37.86], [6.48, 7.71, 37.88], [3.06, 9.63, 37.26], [8.74, 7.71, 37.04], [5.47, 9.63, 36.95], [0.58, 9.62, 36.1], [3.84, 7.72, 36.03], [7.94, 9.62, 35.81], [6.52, 7.7, 35.19], [1.63, 7.7, 35.19], [5.11, 9.61, 34.57], [9.21, 7.69, 34.35], [2.66, 9.63, 34.27], [7.62, 9.6, 33.31], [4.31, 7.72, 33.31], [0.26, 9.6, 33.08], [1.63, 7.69, 32.43], [6.55, 7.65, 32.42], [3.03, 9.62, 31.9], [8.82, 7.47, 31.6], [5.43, 9.62, 31.67], [0.41, 9.6, 30.64], [3.83, 7.7, 30.57], [7.83, 9.55, 30.8], [6.59, 7.74, 29.84], [1.57, 7.7, 29.83], [4.87, 9.57, 29.41], [9.3, 7.44, 28.8], [2.59, 9.62, 28.89], [0.56, 1.97, 41.46], [3.84, 0.06, 41.32], [8.03, 1.97, 40.99], [6.52, 0.06, 40.39], [1.59, 0.06, 40.57], [4.95, 1.97, 40.36], [9.16, 0.06, 39.73], [2.66, 1.97, 39.64], [7.63, 1.97, 38.65], [4.28, 0.06, 38.73], [0.28, 1.97, 38.53], [1.63, 0.06, 37.86], [6.48, 0.06, 37.88], [3.06, 1.97, 37.26], [8.74, 0.06, 37.04], [5.47, 1.97, 36.95], [0.58, 1.97, 36.1], [3.84, 0.07, 36.03], [7.94, 1.97, 35.81], [6.52, 0.05, 35.19], [1.63, 0.05, 35.19], [5.11, 1.95, 34.57], [9.21, 11.52, 34.35], [2.67, 1.95, 34.31], [7.53, 1.99, 33.36], [4.32, 0.08, 33.27], [0.21, 1.94, 33.16], [1.66, 11.5, 32.45], [6.54, 0.08, 32.46], [3.09, 1.98, 31.96], [8.82, 0.17, 31.7], [5.44, 2.0, 31.42], [0.93, 2.19, 30.83], [3.84, 0.04, 30.52], [7.79, 2.05, 30.68], [6.62, 11.41, 29.91], [1.5, 11.52, 29.89], [4.7, 1.98, 29.18], [9.07, 0.61, 29.15], [2.46, 1.74, 28.61]], "largest_force_eV_per_A": 0.024}, "notes_on_the_results": {"warnings": ["Alone, the slab of BaTiSi₃O₉ has states deep in its gap, as a face that isn't fully reconstructed does. Its bare levels, the dipole and the work may therefore be far from a real surface's, and so may the line-up where the crystals hardly bond.", "Alone, the slab of BaTiSi₃O₉ has rearranged, moving an atom of O by 2.1 Å. Its bare levels are that slab's, and the work is measured against it."]}, "run_times": ["structure search with the learned potential PET-MAD and D3 (288 atoms): 1,546 s on 16 vCPUs (AMD EPYC).", "r²SCAN+rVV10 potentials and edges of a bulk crystal in our DFT code (28 atoms): 8 s on 16 vCPUs (AMD EPYC).", "HSE06 band edges of a bulk crystal in our DFT code (28 atoms): 24 s on 60 vCPUs (Intel Xeon).", "r²SCAN+rVV10 relaxation of a slab in our DFT code, 7 runs (120 to 288 atoms): 183 to 1,973 s each on 16 vCPUs (AMD EPYC, Intel Xeon).", "r²SCAN+rVV10 single point of a slab in our DFT code, 3 runs (288 atoms): 598 to 830 s each on 60 vCPUs (Intel Xeon).", "r²SCAN+rVV10 single point of a slab in our DFT code, 4 runs (120 to 168 atoms): 229 to 304 s each on 16 vCPUs (AMD EPYC, Intel Xeon)."]}